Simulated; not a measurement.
{"formula": "Y3ONTe2", "space_group": "Pnma", "property": "Bader charges", "method": {"name": "r²SCAN, with Bader's analysis of the density", "program": "our DFT code", "known_error": "In our tests on over 100 crystals, our DFT code's and VASP's mean charges of an element differed by 0.01 e in the median, and by about 0.3 e at most, in perchlorates, where our DFT code's match a calculation with all the electrons."}, "notes": ["Sites are numbered by element in the order of the structure's list, and are given only where an element's atoms differ by 0.05 e or more.", "A Bader charge is not an oxidation state: in a salt it's usually smaller, and in an alloy it also counts how the atoms share the space.", "Our own script averages the atoms' charges, and gives any maximum of the density on a bond between two like atoms of a non-metal or metalloid to those atoms.", "The values leave out spin–orbit coupling.", "The remaining notes are on the crystal's structure and ground state.", "The gap in r²SCAN is typically 20 to 30% too narrow, by our tests."], "values": {"mean_charges_e": {"Y": 2.0, "O": -1.43, "N": -1.85, "Te": -1.36}, "charges_of_unlike_sites_e": {"Y1": 2.11, "Y2": 2.03, "Y3": 1.86}, "mean_basin_volumes_Å3": {"Y": 15.0, "O": 13.5, "N": 17.8, "Te": 43.6}}, "structure": {"cell": {"a": 13.313, "b": 4.056, "c": 12.116}, "sites": [["Y", "4c", 0.0199, 0.25, 0.1193], ["Y", "4c", 0.1881, 0.25, 0.853], ["Y", "4c", 0.395, 0.25, 0.1164], ["O", "4c", 0.04, 0.25, 0.9336], ["N", "4c", 0.3688, 0.25, 0.2902], ["Te", "4c", 0.2718, 0.25, 0.5724], ["Te", "4c", 0.4328, 0.25, 0.8491]], "relaxed_in": "r²SCAN", "starting_structure": "a guess, made by putting other elements into another crystal's structure, and relaxing or resizing it with learned potentials"}, "ground_state": {"method": "r²SCAN", "program": "our DFT code", "energy_above_hull_meV_per_atom": 0, "magnetic_order": "none"}, "run_times": {"this_property": ["Our DFT code, r²SCAN single point with Bader charges (28 atoms, 81 k-points): 23 s on 16 vCPUs (AMD EPYC)."]}}